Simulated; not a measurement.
{"formula": "Fr6At2Br3", "space_group": "C2/m", "property": "magnetic ground state among collinear orders", "method": {"name": "r²SCAN+rVV10", "program": "dft", "known_error": "On metals with no moment on V to Ni or in an f shell in our tests, it told rightly whether a magnet has a net moment or is an antiferromagnet in 4 of 7, gave moments to 7 of 18 that have no magnetic order, and made weak magnets' moments several times too large."}, "notes": ["The values with spin–orbit coupling rest on a further run, with no atom moved and the spins started along c. All the others leave it out.", "The polarisation is averaged over about 0.1 eV.", "Nearly all the compounds of At and Fr from which the hull is built are copies of like elements' compounds, so a missing competing phase is likelier than usual.", "Spin–orbit coupling, left out unless a result names it, is strong in At. In our r²SCAN tests it raised four astatides' formation energies by 0.2 eV per At atom, lowered KAtF₄'s by as much, and narrowed the astatides' gaps by up to 0.9 eV."], "caution": "Some of these results are doubtful; see the notes after them.", "structure": {"cell": {"a": 9.341, "b": 16.161, "c": 9.352, "beta": 109.59}, "sites": [["Fr", "4i", 0.2662, 0, 0.2735], ["Fr", "8j", 0.249, 0.1621, 0.7313], ["At", "4g", 0, 0.1652, 0], ["Br", "2c", 0, 0, 0.5], ["Br", "4h", 0, 0.3284, 0.5]], "relaxed_in": "r²SCAN+rVV10", "starting_structure": "a guess, made by putting other elements into another crystal's structure, with its cell estimated from like compounds, by learned potentials and a fit to DFT's volumes"}, "values": {"magnetic_order": "ferromagnetic", "kind_of_order_is_decided_in_this_method": false, "net_moment_μB_per_formula_unit": 0.79, "magnetisation_T": 0.014, "spin_polarisation_at_fermi_level_percent": 62, "with_spin_orbit": {"net_spin_moment_μB_per_formula_unit": 0.94}, "without_it_on_the_same_k_points": {"net_spin_moment_μB_per_formula_unit": 0.94}, "list_of_orders": [{"order": "parallel spins", "energy_meV_per_magnetic_atom": 0}, {"order": "no moments", "energy_meV_per_magnetic_atom": 12.7}]}, "ground_state": {"method": "r²SCAN+rVV10", "program": "dft", "energy_above_hull_meV_per_atom": 76}, "notes_on_the_results": {"notes": ["By their coarse meshes of k-points, the list's energies can be several meV off.", "The magnetic order is undecided, since no order with opposed spins was tried. The values are for parallel spins. The moment lies between the atoms. DFT often gives a metal weak moments that the real one lacks, so this one's may not be real.", "This is the lowest state found from two collinear starts. The list's distances and energies, per Fr or At atom, are from rougher runs with fewer k-points, on the structure relaxed from parallel spins. With the two compared states relaxed and with the full k-points, the best other state lies 10.4 meV per Fr or At atom higher. Most of the moment lies outside the spheres of the atoms that count as magnetic, so these energies aren't couplings between those atoms' spins.", "The majority spin has a gap of 0.72 eV, with the Fermi level within 0.05 eV of its lower edge."]}}